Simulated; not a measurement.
{"reaction": "RuH2(PF3)3 + SiH2Cl2 → RuH2(SiH2Cl)Cl(PF3)3", "what": "Oxidative addition in the gas: the metal inserts into the Si–Cl bond of SiH2Cl2.", "about": "One reaction of two uncharged molecules in the gas. The first is a precursor for atomic layer or chemical vapour deposition, a fragment of one or the product of its earlier exchanges, and the other a co-reactant, etchant, by-product or radical that it may meet. Such reactions run where doses overlap, and are only analogues of those on a surface. The reaction was listed by rule, so the same pair may react faster in another way, and its molecules may never have been made. Each is taken as a monomer, though some, such as BH3 and many of Al's, dimerise. Formulas show which atoms are joined, and no multiple bonds.", "method": {"program": "PySCF 2.15.1, in Gaussian basis sets with density fitting. Elements beyond Kr have scalar-relativistic core potentials, and lighter ones no relativity.", "search": "The learned potential OrbMol-v2 searched each molecule's shapes, conformers and spins. It sought the path from random guesses with the bonds half made, and by drawing the free molecules together, and followed each saddle down on both sides. Isomers of one complex are taken to interconvert freely.", "structures": "The lowest few forms of each molecule and the lowest path's saddles were relaxed in ωB97X-D3(BJ), in def2-TZVP with def2-SVP on C and H. So were that path's intermediates, and the reactants' complex and the deepest one where the potential binds them by over 34 kJ/mol, in one whole spin. That functional also gave the harmonic vibrations (by finite differences), the dipoles, the Mayer bond orders and the Hirshfeld charges, whose free atoms are spherical, spin-restricted Hartree–Fock ones.", "energies": "Single points on those structures in def2-TZVPD, with no counterpoise correction. ωB97M-V is the main method, and each molecule has the spin that is lowest in it. Open shells are unrestricted, and so is a singlet saddle, pair's complex or molecule with a partly filled d shell, where ωB97X-D3(BJ) finds that lower. Those states were tested for stability only in that functional, from which the others start. The d⁰ molecules of Cr, Ru and Os were tested too, unless a doubt says otherwise, but are taken as open shells only where all four functionals prefer that by 8 kJ/mol or more, since exact exchange favours it. Other singlet molecules are restricted and untested. r²SCAN has no exact exchange, and usually puts barriers too low. Spin–orbit coupling is left out, but for the levels of free O, OH and halogen atoms, which are from separate first-order PBE0 runs in our DFT code.", "thermal_terms": "Ideal gases at 1 bar, of rigid rotors with unscaled harmonic vibrations, each in one conformer. The entropy of modes under about 100 cm⁻¹ is damped by Grimme's formula. All the methods share these terms.", "rates": "Transition-state theory from the free reactants over each saddle, with Eckart's tunnelling. That is in series with their meeting, as hard spheres 5 Å across, and with the products' parting, by detailed balance with such a meeting (or for a single product, with its falling apart at kT/h). They're forward rates, in the limit of high pressure, with any complex in a steady state. An error of 10 kJ/mol changes one eightfold at 300 °C. The shared entropies' error can be tenfold too, and isn't in the spread."}, "known_errors": ["Against measurements on small molecules, ωB97M-V missed three of our five marks. Its reaction enthalpies are off by 7 kJ/mol on average (8%) in 27 cases with no transition metal, which passed, and by 20 (24%) in 14 with one, which missed. Its 16 rates of abstraction are off threefold on average, which passed. Its 12 other rates are off twentyfold, and their changes between like cases by 106%, which missed. The worst are its only two of transition metals: Ti(NMe2)4 with NH3 is ten million times too slow, for no known reason, and Fe(CO)4 with H2, which changes spin, 20,000 times too fast. Its 20 activation energies are off by 7 kJ/mol (42%), which missed. In that order CCSD(T), which lacks that Ti case, is off by 6%, 16%, elevenfold, eightfold and 21%. Four more cases have no calculated rate. Nearly all the rates are of silanes and germanes, and none is of Mo, W, Ru, Rh or Ir, nor of an exchange between centres, a silylation, an addition to an oxo or a transfer of O.", "In 47 random cases with a rate, most of them small, a separate search from other random starts gave one over ten times higher in 1 (2%), by 300,000 times, and over ten times lower in 2.", "DFT refines only the potential's lowest saddle for a stage, unless that fails. "], "molecules": {"RuH2(PF3)3": {"spin": "singlet", "charges_e": ["Ru +0.06"], "dipole_D": 1.02, "symmetry_number": 1}, "SiH2Cl2": {"spin": "singlet", "reacting_bonds": ["Si–Cl 2.04 Å, order 1.18"], "charges_e": ["Si +0.35"], "dipole_D": 1.23, "symmetry_number": 2}, "RuH2(SiH2Cl)Cl(PF3)3": {"spin": "singlet", "reacting_bonds": ["Ru–Si 2.45 Å, order 0.55", "Ru–Cl 2.40 Å, order 0.75"], "charges_e": ["Ru +0.05"], "dipole_D": 2.97, "symmetry_number": 1}}, "the_parted_bond_in_the_product": "Si–Cl 2.68 Å, order 0.25", "reaction_enthalpy_at_298_K_kJ_mol": {"ωB97M-V": -71.8, "PW6B95-D3(BJ)": -71.7, "PBE0-D3(BJ)": -77.3, "r²SCAN-D4": -73.6, "range": "5.6 kJ/mol, 8% of their mean size", "signs": "agree"}, "of_which_zero_point_kJ_mol": 7.7, "reaction_entropy_at_298_K_J_mol_K": -193.5, "ωB97M-V_reaction_free_energy_at_1_bar_kJ_mol": {"100 °C": 1.2, "200 °C": 21.8, "300 °C": 42.3, "400 °C": 62.8}, "paths": [{"whole_spin": "singlet", "tries": 176, "path": "The lowest found. A lower one may exist.", "stages": [{"saddle_between": "the reactants' complex and the product, by descents on the potential, whose saddle is like this one", "imaginary_mode_cm-1": "94i", "enthalpy_over_the_free_reactants_at_298_K_kJ_mol": {"ωB97M-V": -29.0, "PW6B95-D3(BJ)": -29.3, "PBE0-D3(BJ)": -34.0, "r²SCAN-D4": -32.3, "range": "5.0 kJ/mol, 16% of their mean size", "signs": "agree"}, "of_which_zero_point_kJ_mol": 6.2, "entropy_at_298_K_J_mol_K": -199.9, "parting": ["Si–Cl 2.21 Å, order 0.78"], "forming": ["Ru–Si 2.77 Å, order 0.32", "Ru–Cl 2.42 Å, order 0.55"], "other_bonds_between_the_two": ["H–Si 1.98 Å, order 0.24"], "charge_on_the_first_reactants_atoms_e": 0.09, "structure_Å": "Ru 0.00 0.00 0.00; F -0.48 1.83 2.71; P 0.50 0.83 2.03; F 0.70 -0.15 3.23; F 1.81 1.66 2.18; F -3.07 0.13 -1.13; P -2.22 0.03 0.17; F -2.92 1.17 0.97; F -2.92 -1.19 0.82; F 0.57 3.15 -0.37; P 0.15 1.83 -1.10; F 1.18 1.88 -2.26; F -1.09 2.38 -1.85; H 1.64 -0.08 -0.20; H -0.27 -0.58 -1.50; Cl 1.59 -3.83 -1.74; Si 1.77 -1.91 -0.93; H 1.96 -1.19 -2.20; H 2.98 -1.89 -0.09; Cl 0.27 -2.32 0.64"}], "lowest_complexes_found": [{"what": "the reactants' complex", "enthalpy_over_the_free_reactants_at_298_K_kJ_mol": {"ωB97M-V": -118.6, "PW6B95-D3(BJ)": -107.3, "PBE0-D3(BJ)": -123.6, "r²SCAN-D4": -120.4, "range": "16.3 kJ/mol, 14% of their mean size", "signs": "agree"}, "entropy_at_298_K_J_mol_K": -187.5, "parting": ["Si–Cl 2.05 Å, order 1.15"], "forming": ["Ru–Si 2.40 Å, order 0.72", "Ru–Cl 3.67 Å, order 0.00"], "other_bonds_between_the_two": ["Ru–H 1.66 Å, order 0.50", "H–Si 2.19 Å, order 0.17"], "charge_on_the_first_reactants_atoms_e": 0.17}]}], "rates": {"°C": [100, 200, 300, 400], "log10_rate_constant_cm3_per_molecule_and_s": {"ωB97M-V": [-12.9, -13.6, -14.1, -14.4], "PW6B95-D3(BJ)": [-12.8, -13.6, -14.1, -14.4], "PBE0-D3(BJ)": [-12.2, -13.1, -13.7, -14.0], "r²SCAN-D4": [-12.4, -13.3, -13.8, -14.2], "range": [0.7, 0.5, 0.4, 0.4]}, "ωB97M-V_log10_chance_per_collision": [-3.3, -4.1, -4.6, -5.0], "ωB97M-V_limited_at_300_°C_by": "a saddle", "ωB97M-V_tunnelling_factor_at_the_highest_saddle": [1.0, 1.0, 1.0, 1.0]}, "doubts": ["A single product has to lose its energy in collisions, so at a reactor's low pressure the rate can be far lower, or the product may fall apart in another way.", "Some of these results are doubtful; see the notes after them."], "notes_on_the_results": {"doubts": ["Its highest saddle lies below the free reactants in electronic energy, where transition-state theory overstates the rate. No barrier was sought on the way into the complex before it.", "In the product an atom bridges the metal and a Si (Si–H 1.88 Å, order 0.31), which its formula doesn't show."]}, "run_times": ["search over shapes, conformers and spins, with the learned potential OrbMol-v2, 3 runs (5 to 20 atoms): 13 to 94 s each on 4 vCPUs (Intel Xeon).", "ωB97X-D3(BJ) relaxations and vibrations, and single points in four functionals, in PySCF, 2 runs (15 to 20 atoms): 2,512 to 10,494 s each on 32 vCPUs (AMD EPYC).", "ωB97X-D3(BJ) relaxations and vibrations, and single points in four functionals, in PySCF (5 atoms): 66 s on 4 vCPUs (AMD EPYC).", "search for a reaction's path, with the learned potential OrbMol-v2, 2 runs (20 atoms): 725 to 769 s each on 16 vCPUs (AMD EPYC).", "ωB97X-D3(BJ) saddle search and vibrations, and single points in four functionals, in PySCF (20 atoms): 6,493 s on 32 vCPUs (AMD EPYC).", "ωB97X-D3(BJ) relaxation of a complex, its vibrations, and single points in four functionals, in PySCF (20 atoms): 8,437 s on 32 vCPUs (AMD EPYC)."]}